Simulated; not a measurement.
{"reaction": "AlH(CH3)2 + BH3 → AlH2(CH3) + BH2CH3", "what": "Exchange of ligands in the gas: CH3 on Al changes places with H on the B of BH3.", "about": "One reaction of two uncharged molecules in the gas. The first is a precursor for atomic layer or chemical vapour deposition, a fragment of one or the product of its earlier exchanges, and the other a co-reactant, etchant, by-product or radical that it may meet. Such reactions run where doses overlap, and are only analogues of those on a surface. The reaction was listed by rule, so the same pair may react faster in another way, and its molecules may never have been made. Each is taken as a monomer, though some, such as BH3 and many of Al's, dimerise. Formulas show which atoms are joined, and no multiple bonds.", "method": {"program": "PySCF 2.15.1, in Gaussian basis sets with density fitting. Elements beyond Kr have scalar-relativistic core potentials, and lighter ones no relativity.", "search": "The learned potential OrbMol-v2 searched each molecule's shapes, conformers and spins. It sought the path from random guesses with the bonds half made, and by drawing the free molecules together, and followed each saddle down on both sides. Isomers of one complex are taken to interconvert freely.", "structures": "The lowest few forms of each molecule and the lowest path's saddles were relaxed in ωB97X-D3(BJ), in def2-TZVP with def2-SVP on C and H. So were that path's intermediates, and the reactants' complex and the deepest one where the potential binds them by over 34 kJ/mol, in one whole spin. That functional also gave the harmonic vibrations (by finite differences), the dipoles, the Mayer bond orders and the Hirshfeld charges, whose free atoms are spherical, spin-restricted Hartree–Fock ones.", "energies": "Single points on those structures in def2-TZVPD, with no counterpoise correction. ωB97M-V is the main method, and each molecule has the spin that is lowest in it. Open shells are unrestricted, and so is a singlet saddle, pair's complex or molecule with a partly filled d shell, where ωB97X-D3(BJ) finds that lower. Those states were tested for stability only in that functional, from which the others start. The d⁰ molecules of Cr, Ru and Os were tested too, unless a doubt says otherwise, but are taken as open shells only where all four functionals prefer that by 8 kJ/mol or more, since exact exchange favours it. Other singlet molecules are restricted and untested. r²SCAN has no exact exchange, and usually puts barriers too low. Spin–orbit coupling is left out, but for the levels of free O, OH and halogen atoms, which are from separate first-order PBE0 runs in our DFT code.", "CCSD(T)": "On restricted Hartree–Fock orbitals with a frozen core, in def2-TZVPP, plus MP2's change on going to def2-QZVPP. It isn't extrapolated to a complete basis. Transition metals' outer s and p shells, and the d shells of Ga to Br and In to I, are correlated in these valence bases with no counterpoise correction, which overbinds their saddles and complexes (by up to 26 kJ/mol, or 39%, in a few tests in MP2).", "thermal_terms": "Ideal gases at 1 bar, of rigid rotors with unscaled harmonic vibrations, each in one conformer. The entropy of modes under about 100 cm⁻¹ is damped by Grimme's formula. All the methods share these terms.", "rates": "Transition-state theory from the free reactants over each saddle, with Eckart's tunnelling. That is in series with their meeting, as hard spheres 5 Å across, and with the products' parting, by detailed balance with such a meeting (or for a single product, with its falling apart at kT/h). They're forward rates, in the limit of high pressure, with any complex in a steady state. An error of 10 kJ/mol changes one eightfold at 300 °C. The shared entropies' error can be tenfold too, and isn't in the spread."}, "known_errors": ["Against measurements on small molecules, ωB97M-V missed three of our five marks. Its reaction enthalpies are off by 7 kJ/mol on average (8%) in 27 cases with no transition metal, which passed, and by 20 (24%) in 14 with one, which missed. Its 16 rates of abstraction are off threefold on average, which passed. Its 12 other rates are off twentyfold, and their changes between like cases by 106%, which missed. The worst are its only two of transition metals: Ti(NMe2)4 with NH3 is ten million times too slow, for no known reason, and Fe(CO)4 with H2, which changes spin, 20,000 times too fast. Its 20 activation energies are off by 7 kJ/mol (42%), which missed. In that order CCSD(T), which lacks that Ti case, is off by 6%, 16%, elevenfold, eightfold and 21%. Four more cases have no calculated rate. Nearly all the rates are of silanes and germanes, and none is of Mo, W, Ru, Rh or Ir, nor of an exchange between centres, a silylation, an addition to an oxo or a transfer of O.", "In 47 random cases with a rate, most of them small, a separate search from other random starts gave one over ten times higher in 1 (2%), by 300,000 times, and over ten times lower in 2.", "DFT refines only the potential's lowest saddle for a stage, unless that fails. "], "molecules": {"AlH(CH3)2": {"spin": "singlet", "reacting_bonds": ["Al–C 1.95 Å, order 1.06"], "charges_e": ["Al +0.55"], "dipole_D": 0.75, "symmetry_number": 2}, "BH3": {"spin": "singlet", "reacting_bonds": ["B–H 1.20 Å, order 0.98"], "charges_e": ["B +0.18"], "dipole_D": 0.0, "symmetry_number": 6}, "AlH2(CH3)": {"spin": "singlet", "reacting_bonds": ["Al–H 1.59 Å, order 0.95"], "charges_e": ["Al +0.52"], "dipole_D": 0.82, "symmetry_number": 2}, "BH2CH3": {"spin": "singlet", "reacting_bonds": ["B–C 1.56 Å, order 1.16"], "charges_e": ["B +0.18"], "dipole_D": 0.71, "symmetry_number": 1}}, "reaction_enthalpy_at_298_K_kJ_mol": {"ωB97M-V": -11.8, "PW6B95-D3(BJ)": -13.2, "PBE0-D3(BJ)": -14.4, "r²SCAN-D4": -13.0, "CCSD(T)": -8.8, "range": "5.6 kJ/mol, 46% of their mean size", "signs": "agree"}, "of_which_zero_point_kJ_mol": 1.4, "reaction_entropy_at_298_K_J_mol_K": 12.2, "ωB97M-V_reaction_free_energy_at_1_bar_kJ_mol": {"100 °C": -16.6, "200 °C": -18.2, "300 °C": -19.7, "400 °C": -21.3}, "paths": [{"whole_spin": "singlet", "tries": 64, "path": "The lowest found. A lower one may exist.", "stages": [{"no_barrier": "On the potential the free reactants can fall together into an intermediate with both the old and the new bonds with no barrier. ωB97X-D3(BJ) single points at 23 places on that approach, from +2 to -156 kJ/mol over those molecules in their lowest spins, show none over 4 kJ/mol, though one between two of them wouldn't show, and that functional and basis tend to bind more than ωB97M-V does."}, {"no_barrier": "On the potential the free products can fall together into an intermediate with both the old and the new bonds with no barrier. ωB97X-D3(BJ) single points at 23 places on that approach, from +1 to -146 kJ/mol over those molecules in their lowest spins, show none over 4 kJ/mol, though one between two of them wouldn't show, and that functional and basis tend to bind more than ωB97M-V does."}], "lowest_complexes_found": [{"what": "the reactants' complex", "enthalpy_over_the_free_reactants_at_298_K_kJ_mol": {"ωB97M-V": -171.7, "PW6B95-D3(BJ)": -182.8, "PBE0-D3(BJ)": -190.2, "r²SCAN-D4": -190.6, "range": "18.9 kJ/mol, 10% of their mean size", "signs": "agree"}, "entropy_at_298_K_J_mol_K": -151.9, "parting": ["Al–C 1.94 Å, order 1.13", "B–H 1.28 Å, order 0.55"], "forming": ["Al–H 1.77 Å, order 0.41", "B–C 3.50 Å, order 0.00"], "other_bonds_between_the_two": ["Al–B 2.18 Å, order 0.35", "H–B 1.28 Å, order 0.55"], "charge_on_the_first_reactants_atoms_e": 0.21}, {"what": "an intermediate with both the old and the new bonds", "enthalpy_over_the_free_reactants_at_298_K_kJ_mol": {"ωB97M-V": -130.7, "PW6B95-D3(BJ)": -142.3, "PBE0-D3(BJ)": -150.6, "r²SCAN-D4": -148.7, "range": "19.9 kJ/mol, 14% of their mean size", "signs": "agree"}, "entropy_at_298_K_J_mol_K": -161.6, "parting": ["Al–C 2.16 Å, order 0.42", "B–H 1.29 Å, order 0.51"], "forming": ["Al–H 1.73 Å, order 0.44", "B–C 1.70 Å, order 0.82"], "other_bonds_between_the_two": ["Al–B 2.17 Å, order 0.35"], "charge_on_the_first_reactants_atoms_e": 0.22}]}], "rates": {"no_saddle": "The methods enter only by the reaction's free energy, so their agreement says nothing of the rate's error.", "°C": [100, 200, 300, 400], "log10_rate_constant_cm3_per_molecule_and_s": {"hard spheres": [-9.2, -9.1, -9.1, -9.1]}, "ωB97M-V_log10_chance_per_collision": [0.0, 0.0, 0.0, 0.0], "ωB97M-V_limited_at_300_°C_by": "the reactants' meeting, so this is only a ceiling, and the need to line up can make the real rate far lower"}, "doubts": ["Some of these results are doubtful; see the notes after them."], "notes_on_the_results": {"doubts": ["At 100 °C and 1 bar a complex's free energy in ωB97M-V is 98 kJ/mol under both the free reactants' and the products'. So once collisions have cooled it the pair can be held there, and the products may come far more slowly than this rate, which counts only free reactants."]}, "run_times": ["search over shapes, conformers and spins, with the learned potential OrbMol-v2, 4 runs (4 to 10 atoms): 12 to 23 s each on 4 vCPUs (AMD EPYC, Intel Xeon).", "ωB97X-D3(BJ) relaxations and vibrations, and single points in four functionals, in PySCF, 4 runs (4 to 10 atoms): 14 to 106 s each on 4 vCPUs (AMD EPYC, Intel Xeon).", "search for a reaction's path, with the learned potential OrbMol-v2 (14 atoms): 257 s on 16 vCPUs (AMD EPYC).", "ωB97X-D3(BJ) single points along a path, in PySCF, 2 runs (14 atoms): 145 to 152 s each on 4 vCPUs (AMD EPYC).", "ωB97X-D3(BJ) relaxation of a complex, its vibrations, and single points in four functionals, in PySCF, 2 runs (14 atoms): 365 to 366 s each on 4 vCPUs (AMD EPYC).", "CCSD(T) in a triple-zeta basis, and MP2 in that and a quadruple-zeta one, in PySCF, 4 runs (4 to 10 atoms): 5 to 158 s each on 4 vCPUs (AMD EPYC)."]}